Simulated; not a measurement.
{"formula": "FrLa(SeO4)2", "space_group": "P-3", "property": "effective masses", "method": {"name": "r²SCAN without spin–orbit coupling or phonons, as the bare bands' conductivity masses, averaged over each edge's carriers at 300 K", "program": "The DFT code and BoltzTraP2 26.3.1"}, "notes": ["A carrier's mass is the harmonic mean over directions.", "The distance to the next band is the least at one k-point, among the states within 0.1 eV of the edge.", "Spin–orbit coupling on its heavy atoms can change the masses markedly.", "The remaining notes are on the crystal's structure and ground state.", "Nearly all the compounds of Fr from which the hull is built are copies of like elements' compounds, so a missing competing phase is likelier than usual.", "The gap in r²SCAN is typically 20 to 30% too narrow, by our tests."], "caution": "Some of these results are doubtful; see the notes after them.", "structure": {"cell": {"a": 5.655, "c": 9.215}, "sites": [["Fr", "1a", 0, 0, 0], ["La", "1b", 0, 0, 0.5], ["Se", "2d", "1/3", "2/3", 0.2737], ["O", "2d", "1/3", "2/3", 0.0983], ["O", "6g", 0.0946, 0.369, 0.338]], "relaxed_in": "r²SCAN", "starting_structure": "a guess, made by putting other elements into another crystal's structure, with its cell estimated from like compounds, by learned potentials and a fit to DFT's volumes"}, "values": {"electron_mass_mₑ": 0.71, "electron_masses_by_direction_mₑ": {"in the ab plane": 0.73, "along c": 0.67}, "electron_density_of_states_mass_mₑ": 0.68, "effective_density_of_conduction_states_at_300_K_per_cm3": 1.4e+19, "conduction_bottom_at": "Γ", "distance_to_the_next_conduction_band_eV": 0.61, "hole_mass_mₑ": 5.6, "hole_masses_by_direction_mₑ": {"in the ab plane": 5.8, "along c": 5.3}, "hole_density_of_states_mass_mₑ": 9.0, "effective_density_of_valence_states_at_300_K_per_cm3": 6.7e+20, "valence_top_at": "Γ", "distance_to_the_next_valence_band_eV": 0.0}, "ground_state": {"method": "r²SCAN", "program": "dft", "energy_above_hull_meV_per_atom": 0, "magnetic_order": "none"}, "notes_on_the_results": {"notes": ["Two bands meet at the valence top, to within 5 meV."], "on_the_method": {"known_error": "We have no test on bands as narrow as its holes', whose masses depend strongly on the functional, and whose real carriers often hop as small polarons, while in our tests the electrons' masses of 12 semiconductors were 8% off HSE06's."}}, "run_times": {"this_property": ["r²SCAN single point with band energies (12 atoms, 48 k-points, bands at 44 k-points): 9 s on 4 vCPUs (AMD EPYC).", "r²SCAN single point with band energies, 4 runs (12 atoms, 48 k-points): from 10 s (bands at 107 k-points) to 37 s (bands at 320 k-points) on 16 vCPUs, summing to 75 s.", "BoltzTraP2, band interpolation and Boltzmann transport (12 atoms, 7 bands, 385 irreducible k-points): 7 s on 4 vCPUs (Intel Xeon).", "Together these used 21 vCPU-minutes."]}}